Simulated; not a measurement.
{"formula": "Pt7ZnSi2", "space_group": "I4/mmm", "property": "plasma frequency and Fermi velocity", "method": {"name": "r²SCAN", "program": "The DFT code and BoltzTraP2 26.3.1", "known_error": "In our tests on 28 metals, its plasma frequencies missed the measured ones by 13% in the median and were mostly too high, most of all in the magnets Fe and FeSn, at 1.7 and 2.6 times the measured."}, "notes": ["BoltzTraP2 interpolated the bands from 918 irreducible k-points. The sums over the Fermi surface are at 300 K, without spin–orbit coupling. The plasma frequency is Drude's, unscreened. All electrons are taken to have one mean free path λ, which isn't calculated. Correlations that make electrons heavier are left out."], "structure": {"cell": {"a": 3.959, "c": 19.408}, "sites": [["Pt", "2a", 0, 0, 0], ["Pt", "4d", 0, 0.5, 0.25], ["Pt", "8g", 0, 0.5, 0.1021], ["Zn", "2b", 0, 0, 0.5], ["Si", "4e", 0, 0, 0.1737]], "relaxed_in": "r²SCAN", "starting_structure": "a guess, made by putting other elements into another crystal's structure, and relaxing or resizing it with learned potentials"}, "values": {"plasma_frequency_eV": 3.94, "rms_fermi_velocity_1e5_m_per_s": 4.71, "resistivity_times_mean_free_path_1e-16_ohm_m2": 17.1, "lowest_plasma_frequency_eV": 3.78, "highest_plasma_frequency_eV": 4.02, "resistivity_times_mean_free_path_along_best_axis_1e-16_ohm_m2": 16.9, "resistivity_times_mean_free_path_along_worst_axis_1e-16_ohm_m2": 17.4}, "ground_state": {"method": "r²SCAN", "program": "dft", "energy_above_hull_meV_per_atom": 0, "magnetic_order": "none"}, "notes_on_the_results": {"notes": ["The plasma frequency is 4.02 eV in the ab plane and 3.78 along c, with a root mean square of 3.94. On their own k-mesh, these sums have 0.41 states per eV and atom at the Fermi level.", "The resistivity times λ is 16.9 × 10⁻¹⁶ Ω m² in the ab plane and 17.4 along c, with a harmonic mean of 17.1."]}, "run_times": {"this_property": ["r²SCAN single point with band energies (10 atoms, 288 k-points, bands at 65 k-points): 18 s on 4 vCPUs (AMD EPYC).", "r²SCAN single point with band energies, 6 runs (10 atoms, 288 k-points): from 9 s (bands at 157 k-points) to 23 s (bands at 918 k-points) on 16 vCPUs (AMD EPYC), summing to 1.7 min.", "BoltzTraP2, band interpolation and Boltzmann transport, 4 runs (10 atoms, 7 bands): from 8 s (65 irreducible k-points) to 16 s (157 irreducible k-points) on 4 vCPUs (Intel Xeon), summing to 45 s.", "Together these used 31 vCPU-minutes."]}}